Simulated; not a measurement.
{"formula": "Pb3As2Te6", "space_group": "R-3m", "property": "band gap", "method": {"name": "HSE06, without phonons or spin–orbit coupling, but for the values that name the coupling", "program": "dft", "known_error": "In our tests on 56 compounds of Tl, Pb or Bi, HSE06 without spin–orbit coupling missed the measured gap by 0.5 eV on average, and was usually too wide."}, "notes": ["The change that spin–orbit coupling makes to the gap is from HSE06 made self-consistent with it.", "The gap with the coupling is the one to compare with measurement.", "In our tests on 16 gaps under 4 eV, HSE06 with the coupling was 0.2 eV narrower than measured on average, and it can be 1 eV narrower in an ionic crystal.", "Coordinates of k are in the reciprocal axes of the conventional cell.", "The remaining notes are on the crystal's structure and ground state.", "The ground state's two gaps alone don't show whether spin–orbit coupling has inverted the bands."], "caution": "Some of these results are doubtful; see the notes after them.", "values": {"band_gap_eV": 0.58, "gap_type": "direct", "valence_top_at": "zone-boundary point k = (0, 0, 1.5)", "conduction_bottom_at": "zone-boundary point k = (0, 0, 1.5)", "least_direct_gap_eV": 0.58, "band_gap_with_spin_orbit_eV": 0.16, "least_direct_gap_with_spin_orbit_eV": 0.16}, "structure": {"cell": {"a": 4.327, "c": 63.236}, "sites": [["Pb", "3a", 0, 0, 0], ["Pb", "6c", 0, 0, 0.2699], ["As", "6c", 0, 0, 0.4562], ["Te", "6c", 0, 0, 0.095], ["Te", "6c", 0, 0, 0.1879], ["Te", "6c", 0, 0, 0.3649]], "relaxed_in": "r²SCAN+rVV10", "starting_structure": "a guess, made by putting other elements into another crystal's structure, and relaxing or resizing it with learned potentials"}, "ground_state": {"method": "r²SCAN+rVV10", "program": "dft", "energy_above_hull_meV_per_atom": 54, "band_gap_eV": 0.43, "band_gap_with_spin_orbit_eV": 0.07, "magnetic_order": "none"}, "notes_on_the_results": {"notes": ["In so narrow a gap the coupling may have inverted the bands, which this calculation doesn't check."]}, "run_times": {"this_property": ["HSE06 single point with band energies, 2 runs (11 atoms): 25 s (49 k-points, bands at 8 k-points) and 34 s (25 k-points, bands at 9 k-points) on 16 vCPUs.", "HSE06+SOC single point with band energies, 4 runs (11 atoms, 49 k-points): from 3.8 min (bands at 1 k-point) to 6.8 min (bands at 3 k-points) on 32 vCPUs (Intel Xeon), summing to 23 min.", "Together these used 12 vCPU-hours."]}}